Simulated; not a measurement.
{"formula": "BaRhF5", "space_group": "P2_12_12_1", "property": "effective masses", "method": {"name": "r²SCAN without spin–orbit coupling or phonons, as the bare bands' conductivity masses, averaged over each edge's carriers at 300 K", "program": "The DFT code and BoltzTraP2 26.3.1"}, "notes": ["A carrier's mass is the harmonic mean over directions.", "The distance to the next band is the least at one k-point, among the states within 0.1 eV of the edge.", "A density-of-states mass gives the effective density of states at 300 K, and can lie under the conductivity mass where a band isn't parabolic.", "Values are capped at 50 mₑ. A heavier mass is only rough, and the interpolation's noise can make it far too light.", "Coordinates of k are in the reciprocal axes of the conventional cell.", "The remaining notes are on the crystal's structure and ground state.", "In our tests on compounds of Rh, Ir, Pd, Pt or Au with oxygen or a halogen, the gap in r²SCAN was typically 30 to 50% narrower than HSE06's, which may itself be too wide."], "caution": "Some of these results are doubtful; see the notes after them.", "values": {"electron_mass_mₑ": 5.5, "electron_masses_by_direction_mₑ": {"along c": 3.2, "along a": 6.3, "along b": 12}, "electron_density_of_states_mass_mₑ": 5.3, "effective_density_of_conduction_states_at_300_K_per_cm3": 3e+20, "conduction_bottom_at": "Γ", "distance_to_the_next_conduction_band_eV": 0.0, "hole_mass_mₑ": 47, "hole_masses_by_direction_mₑ": {"along a": 30, "along c": 50, "along b": "over 50"}, "hole_density_of_states_mass_mₑ": 27, "effective_density_of_valence_states_at_300_K_per_cm3": 3.5e+21, "valence_top_at": "near k = (0, 0.3, 0)", "distance_to_the_next_valence_band_eV": 0.0}, "structure": {"cell": {"a": 4.896, "b": 5.75, "c": 14.093}, "sites": [["Ba", "4a", 0.224, 0.1652, 0.1579], ["Rh", "4a", 0.1703, 0.1502, 0.4161], ["F", "4a", 0.003, 0.3893, 0.5011], ["F", "4a", 0.0197, 0.8918, 0.4906], ["F", "4a", 0.1476, 0.6632, 0.1672], ["F", "4a", 0.1871, 0.0811, 0.8262], ["F", "4a", 0.1964, 0.5934, 0.8333]], "relaxed_in": "r²SCAN", "starting_structure": "a guess, made by putting other elements into another crystal's structure, and relaxing or resizing it with learned potentials"}, "ground_state": {"method": "r²SCAN", "program": "dft", "energy_above_hull_meV_per_atom": 0, "magnetic_order": "none"}, "notes_on_the_results": {"notes": ["Holes, whose edge lies at a point near k = (0, 0.3, 0): 29.5 mₑ along a, 49.5 along c and 110 along b, with a harmonic mean of 47.3. Their density-of-states mass, with all bands and valleys, is 26.7 mₑ. At the edge's own wavevector, the next band lies 0.02 eV lower. Among the states within 0.1 eV of the edge, that vertical distance falls to zero.", "The gap of these bands, 2.20 eV, is well under HSE06's with spin–orbit coupling, 4.00, but HSE06 can overstate the gaps of such compounds, so either may be the nearer."], "on_the_method": {"known_error": "We have no test on bands as narrow as its electrons' and holes', whose masses depend strongly on the functional, and whose real carriers often hop as small polarons."}}, "run_times": {"this_property": ["r²SCAN single point with band energies, 5 runs (28 atoms, 24 k-points): from 27 s (bands at 33 k-points) to 2.3 min (bands at 320 k-points) on 16 vCPUs (AMD EPYC), summing to 5.6 min.", "r²SCAN single point with band energies (28 atoms, 24 k-points, bands at 1 k-point): 23 s on 4 vCPUs (AMD EPYC).", "BoltzTraP2, band interpolation and Boltzmann transport (28 atoms, 16 bands, 220 irreducible k-points): 6 s on 4 vCPUs (AMD EPYC).", "Together these used 91 vCPU-minutes."]}}